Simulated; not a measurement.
{"series": "Local modes of Ga_Ge–H_i(0) across hosts", "what_changes": "the host", "about": "These values are gathered from the members' own records, and the series may have further members that aren't given here. A pair of members is compared in the methods that have both. The methods disagree on it if two put it in opposite orders, each by more than any stated margin, and it's otherwise too close to tell if one is within that margin. Signs are counted likewise. A percentage is null where the mean size is within the margin. Agreement between methods doesn't show that they're right.", "quantities": [{"quantity": "the harmonic wavenumber of the highest local vibrational mode of the defect's light atoms and their neighbours, in cm⁻¹", "methods_and_checks": ["Plane-wave PAW DFT in VASP, by finite displacements, in cells of 64 to 224 sites. Each method relaxes the defect itself, on one fixed lattice. A mode counts as local only outside the host's phonon bands, so a defect with none may still vibrate faster than one whose mode lies in a gap between them. Another method's value is for the mode that is highest in r²SCAN, though it may not be that method's own highest. It's r²SCAN's value times their ratio, which may be from a smaller cell or fewer k-points. A small v is a vacancy. For modes of H, r²SCAN passed a check against 43 measured lines, mostly stretches, in Si, Ge, III–V and II–VI compounds and oxides. Taking the anharmonic fundamental where one is given, it was 3.3% off on average and 12% at worst, and its changes between defects in one host were 15% off, with the right sign in all 61 that were over 3%. Ten of those stretches have only a harmonic value, which was 5% too high on average. With the same anharmonic shifts, HSE06 was about 4% off (mostly too high), PBEsol 6% (mostly too low) and RPBE 3%."], "members": [{"member": "germanium", "note": "In r²SCAN it lies 620% above the host's phonon bands. The light atom with the largest share is H (99%), which is nearest to Ge at 1.57 Å and Ga at 1.70 Å.", "r²SCAN": 2137.0, "HSE06": 2122.0, "PBEsol": 1942.0, "RPBE": 1962.0}, {"member": "rutile GeO₂", "note": "In r²SCAN it lies 292% above the host's phonon bands. The light atom with the largest share is H (94%), which is nearest to O at 0.98 Å.", "r²SCAN": 3383.0, "HSE06": 3470.0, "PBEsol": 3091.0, "RPBE": 3239.0}], "agreement": {"margin": 10.0, "all methods": {"on_each_member's_sign": {"agree": 2, "disagree": 0}, "on_each_pair's_order": {"agree": 1, "disagree": 0}}, "HSE06 against r²SCAN": {"on_each_member's_sign": {"agree": 2, "disagree": 0}, "on_each_pair's_order": {"agree": 1, "disagree": 0}, "mean_difference": 36.0, "mean_absolute_difference_as_percent_of_the_mean_size": 1.8, "mean_absolute_difference_in_changes_between_members_as_percent_of_their_mean_size": 8.2}, "PBEsol against r²SCAN": {"on_each_member's_sign": {"agree": 2, "disagree": 0}, "on_each_pair's_order": {"agree": 1, "disagree": 0}, "mean_difference": -244.0, "mean_absolute_difference_as_percent_of_the_mean_size": 8.8, "mean_absolute_difference_in_changes_between_members_as_percent_of_their_mean_size": 7.8}, "RPBE against r²SCAN": {"on_each_member's_sign": {"agree": 2, "disagree": 0}, "on_each_pair's_order": {"agree": 1, "disagree": 0}, "mean_difference": -160.0, "mean_absolute_difference_as_percent_of_the_mean_size": 5.8, "mean_absolute_difference_in_changes_between_members_as_percent_of_their_mean_size": 2.5}}}]}